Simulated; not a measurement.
{"property": "segregation of a dopant, solute or vacancy to a planar fault", "host": "SiC", "host_structure": "zinc-blende", "fault": "extrinsic stacking fault on (1 1 1)", "guest": "N on a site of C, at a charge of +1", "series": ["Guests on sites of C at the extrinsic stacking fault on (1 1 1) in zinc-blende SiC"], "definition": "A segregation energy is that of the cell with the guest at a site, less that with it at the reference, 11.6 Å from the fault's middle. A negative one means that the fault binds the guest. The cell has a uniform background of opposite charge, and no free carriers. The record is for this charge alone, which needn't be the stable one. The fault is polar: in r²SCAN an electron's potential energy steps by +0.253 eV across it, as the height rises towards the cation face. So a positive guest lies 0.253 eV higher anywhere below the fault, until free carriers screen the step. Its energies are shifted to count from the crystal on the other side, with the repeated cell's own field taken out. Every method takes r²SCAN's step, so they agree more than they otherwise would.", "method": "r²SCAN, with plane waves and PAW, in a fixed periodic cell of 240 sites, in which the faults lie 25 Å apart and the guest 10.7 Å from its images. The learned potential PET-MAD, which knows no charge, relaxed 24 starts, with the guest or its neighbours pushed off each site. r²SCAN relaxed every atom, from each ideal site, shaken and without symmetry. The plane waves faded out smoothly about a cutoff of 510 eV, with Gaussian smearing of 0.01 eV, and energies are taken to zero width. The k-mesh was 2×2×1, shifted off Γ. The DFT code's search for lower electronic states ran on each final structure, and included magnetic ones. HSE06 and PBEsol repeated the main sites as single points on r²SCAN's structures, at 480 and 480 eV. The structures were scaled by 1.000 for PBEsol, which brings the pure host to that functional's own volume. There is no spin–orbit coupling, and no vibration or temperature. Neighbours are listed out to 2.30 Å, or to 1.22 times the nearest one's distance if that is more.", "known_errors": "No segregation energy has been checked against a measurement. Wider or longer cells moved ten guests' energies by 0.003 eV (3%) on average, and at most by 0.019. A search with about three times the starts, and harder shakes, changed one of 32 cases drawn at random by over 0.01 eV: an interstitial H, by 0.08. None of those guests had a lone pair.", "segregation_energy_on_the_site_nearest_the_fault's_middle_eV": {"r2SCAN": 0.157, "HSE06": 0.156, "PBEsol": 0.163}, "agreement": "The methods agree on the sign. They span 0.007, or 4% of their mean size.", "lowest_site_near_the_fault": {"height_ang": 3.47, "segregation_energy_eV": {"r2SCAN": 0.035, "HSE06": 0.032, "PBEsol": 0.04}}, "sites": [{"height_ang": 0.94, "segregation_energy_eV": {"r2SCAN": 0.157, "HSE06": 0.156, "PBEsol": 0.163}, "r2SCAN": {"without_the_guest": {"stacking": "cubic", "neighbours_ang": "4 Si at 1.888", "bader_charge_e": -2.89}, "neighbours_ang": "4 Si at 1.912", "move_off_the_site_ang": 0.0, "bader_charge_e": -2.38, "gap_on_a_mesh_that_misses_the_band_edges_eV": 2.29}}, {"height_ang": -1.57, "segregation_energy_eV": {"r2SCAN": 0.16, "HSE06": 0.161, "PBEsol": 0.164}, "r2SCAN": {"without_the_guest": {"stacking": "hexagonal", "neighbours_ang": "3 Si at 1.885, 1 Si at 1.893", "bader_charge_e": -2.89}, "neighbours_ang": "3 Si at 1.910, 1 Si at 1.915", "move_off_the_site_ang": 0.0, "bader_charge_e": -2.38, "gap_on_a_mesh_that_misses_the_band_edges_eV": 2.22}}, {"height_ang": 3.47, "segregation_energy_eV": {"r2SCAN": 0.035, "HSE06": 0.032, "PBEsol": 0.04}, "r2SCAN": {"without_the_guest": {"stacking": "hexagonal", "neighbours_ang": "3 Si at 1.885, 1 Si at 1.893", "bader_charge_e": -2.89}, "neighbours_ang": "3 Si at 1.910, 1 Si at 1.915", "move_off_the_site_ang": 0.0, "bader_charge_e": -2.38, "gap_on_a_mesh_that_misses_the_band_edges_eV": 2.28}}, {"height_ang": -4.1, "segregation_energy_eV": {"r2SCAN": 0.273}, "r2SCAN": {"without_the_guest": {"stacking": "cubic", "neighbours_ang": "4 Si at 1.888", "bader_charge_e": -2.89}, "neighbours_ang": "4 Si at 1.912", "move_off_the_site_ang": 0.0, "bader_charge_e": -2.38, "gap_on_a_mesh_that_misses_the_band_edges_eV": 2.06}}, {"height_ang": 11.01, "segregation_energy_eV": {"r2SCAN": 0.0}, "r2SCAN": {"without_the_guest": {"stacking": "cubic", "neighbours_ang": "4 Si at 1.886", "bader_charge_e": -2.89}, "neighbours_ang": "3 Si at 1.910, 1 Si at 1.915", "move_off_the_site_ang": 0.0, "bader_charge_e": -2.38, "gap_on_a_mesh_that_misses_the_band_edges_eV": 1.96}}, {"height_ang": -11.64, "role": "the reference", "stands_at_eV": 0.253, "r2SCAN": {"without_the_guest": {"stacking": "cubic", "neighbours_ang": "4 Si at 1.886", "bader_charge_e": -2.89}, "neighbours_ang": "3 Si at 1.910, 1 Si at 1.915", "move_off_the_site_ang": 0.0, "bader_charge_e": -2.38, "gap_on_a_mesh_that_misses_the_band_edges_eV": 1.91}}], "clean_fault_r2SCAN": {"energy_mJ_per_m2": -1.5, "expansion_along_the_normal_ang": 0.015, "volume_for_each_site_ang3": 10.34}, "perfect_crystal_r2SCAN": {"space_group": "F-43m (216)", "unstrained_cell_to_which_the_indices_refer": {"a_ang": 4.356, "b_ang": 4.356, "c_ang": 4.356, "alpha": 90.0, "beta": 90.0, "gamma": 90.0}, "bulk_modulus_at_fixed_shape_and_sites_GPa": 227, "unstrained_gap_eV": 1.72}, "structures_r2SCAN": {"about": "The atoms are those nearest the guest, in Å from it, with z along the fault's normal.", "cell_ang": [[9.241, -5.336, 0.0], [0.0, 10.671, 0.0], [0.0, 0.0, 25.167]], "at_a_height_of_0.94_ang": ["N 0.000 0.000 0.000", "Si 1.559 0.900 0.645", "Si 0.000 -1.800 0.645", "Si -1.559 0.900 0.645", "Si 0.000 0.000 -1.913", "C -1.534 -0.886 -2.491", "C 1.534 -0.886 -2.491", "C 0.000 1.772 -2.491", "C 1.528 2.653 0.000", "C 3.062 -0.003 0.000", "C -1.534 -2.650 0.000", "C 1.534 -2.650 0.000", "C -3.062 -0.003 0.000", "C -1.528 2.653 0.000", "C 1.529 0.883 2.514", "C 0.000 -1.766 2.514", "C -1.529 0.883 2.514", "Si 0.000 0.000 3.168"], "at_the_reference": ["N 0.000 0.000 0.000", "Si 0.000 1.800 0.636", "Si -1.559 -0.900 0.636", "Si 1.559 -0.900 0.636", "Si 0.000 0.000 -1.915", "C -1.527 -0.882 2.499", "C 1.528 -0.882 2.499", "C 0.000 1.764 2.499", "C 1.533 0.885 -2.497", "C 0.000 -1.771 -2.497", "C -1.533 0.885 -2.497", "C 1.534 2.650 -0.004", "C 3.062 0.003 -0.004", "C -1.528 -2.654 -0.004", "C 1.529 -2.654 -0.004", "C -3.062 0.003 -0.004", "C -1.534 2.650 -0.004"]}, "run_times": ["r²SCAN relaxation of the perfect crystal, in the DFT code (2 atoms): 8 s on 8 vCPUs (AMD EPYC).", "r²SCAN relaxation of a fault, with single points of it and of the perfect crystal, in the DFT code, 2 runs (20 to 38 atoms): 52 to 78 s each on 16 vCPUs (AMD EPYC, Intel Xeon 6975P-C).", "a search of a guest's sites and forms on the learned potential PET-MAD (240 atoms): 130 s on 16 vCPUs (Intel Xeon).", "r²SCAN runs of the wide cell without a guest, in the DFT code, 2 runs (240 atoms): 18 to 117 s each on 16 vCPUs (AMD EPYC 9755, Intel Xeon 6975P-C).", "r²SCAN relaxation and single point of a guest at one site, in the DFT code, 6 runs (240 atoms): 162 to 327 s each on 16 vCPUs (AMD EPYC, Intel Xeon).", "HSE06 single points on r²SCAN's structures, in the DFT code (240 atoms): 52 s on one H100.", "PBEsol search for the perfect crystal's volume, in the DFT code (2 atoms): 3 s on 8 vCPUs (AMD EPYC).", "PBEsol single points on r²SCAN's structures, in the DFT code, 4 runs (240 atoms): 96 to 114 s each on 16 vCPUs (AMD EPYC 9755)."]}